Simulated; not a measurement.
{"property": "cleavage", "host": "HfO2", "host_structure": "tetragonal", "plane": "(1 0 0)", "series": ["The cleavage of tetragonal HfO2", "The cleavage of tetragonal crystals on (1 0 0)"], "definition": "The work of separation is the energy to part the crystal at a cut, per unit area, and so is the sum of the two new faces' energies. The rigid one moves the two sides apart with no atom relaxed, and the traction is its slope with the opening. The cut is the one with the lowest relaxed work that was found in the plane's own cell, and the lowest work also counts any wider cell that was searched. Griffith's toughness is the stress intensity at which a sharp mode-I crack on this plane releases the lowest work, by anisotropic elasticity in plane strain. It is given as a range over the directions of the crack's front. It leaves out lattice trapping and plastic flow, so a ductile metal's real toughness is far higher. The z axis is the plane's normal, so a slab's upper face is (1 0 0).", "method": "r²SCAN in VASP 6.6.1 (a patched build), on 30 atoms that are 17.9 Å thick, in a cell of 3.57 × 5.18 Å, with about 12.5 Å of vacuum once they're apart. The learned potential PET-MAD ranked 11 cuts of the plane's own cell, and searched the lowest for other forms, in 52 relaxations from shakes and bursts of heat. It searched 3 doubled cells likewise, for reconstructions and stepped cuts, in 2876 more. r²SCAN then relaxed the starts that are listed, and every value and structure here is DFT's. No atom was added or removed, and a reconstruction of a longer period would be missed. Forms in which N or O pairs as in a molecule were left out, where there was any other. Proposed forms in which a layer peels off were left out, since in a metastable crystal they begin another phase. So were clean faces on which the search's heat or hard shakes had put an atom on another element's site, or sunk one metal below another, which takes diffusion. The slab's middle, with 6 of its atoms, was held as in the crystal. The rest was relaxed on 12 k-points, and the energy is on 32 k-points, with Gaussian smearing of 0.07 eV and, where its faces differ, a dipole correction. A relaxation had that only if the slab has a gap and its two vacuum levels differ by over 1 eV. The closed cell has the same points in the plane, and its cut was opened by lengthening its third vector. All values are from plane waves to 600 eV and the PAW datasets Hf_sv_GW and O_GW_new. Stresses were corrected for the basis's Pulay stress. Moments, parallel on each face, were tried on the atoms that lose bonds, in the rigid cut and in any low slab with a gap under 0.6 eV. A magnetic state is given if it's over 4 meV lower, so where moments are just setting in, a traction can be too high by a few per cent of the peak. PBEsol and r²SCAN+rVV10 repeated the key energies, and the traction at r²SCAN's peak, as single points on its structures, strained to their own lattices, but for r²SCAN+rVV10, which is on r²SCAN's. HSE06 repeated the relaxed work on the unstrained structures and 12 k-points, with r²SCAN's change to the finer mesh added. The other functionals had the starting moments of r²SCAN's magnetic states, and tried no others. Bader's charges are from critic2. Neighbours are listed out to 2.52 Å, or to 1.22 times the nearest one's distance if that is more, and gaps are those on the k-mesh. There is no spin–orbit coupling, zero-point motion or temperature.", "known_errors": "On the cases calculated so far, the main method missed its check against published measurements, most of them taken from abstracts or at second hand: Griffith's toughness was off by 31% (0.18 MPa√m) at the median of 37 measured planes of brittle crystals, and too low in 25, and the order was right in 92% of the pairs whose measurements differ by over 30%. The plane of lowest toughness was one that is seen to cleave most readily in 36 of 47 crystals. In a sample of planes, a finer k-mesh or a thicker slab moved the work by under 1%, but by 3% where a face reconstructs deeply. Single points in a second code, our DFT code, on the same structures gave most works within 2%, and all within about 4%. With dispersion a slab still attracts its images: twice the vacuum raised such functionals' works by up to 0.013 J/m², which is 3% of a layered crystal's. A harder search of the wider cells was then added wherever a wider form competes, except in metallic elements, but such a plane may have a still lower one. The traction is that of the cut of the lowest rigid work, and on the learned potential another cut's peak is over 10% lower in 4% of planes.", "doubts": ["Some of these results are doubtful; see the notes after them."], "rigid_work_of_separation_J_per_m2": {"r2SCAN": 5.0, "PBEsol": 4.71, "r2SCAN+rVV10": 5.49}, "relaxed_work_of_separation_J_per_m2": {"r2SCAN": 2.99, "PBEsol": 2.78, "r2SCAN+rVV10": 3.55, "HSE06": 2.69}, "agreement_on_the_lowest_work": "The methods span 0.86 J/m², or 29% of their mean size.", "peak_traction_GPa": {"r2SCAN": 36.4, "PBEsol": 35.2, "r2SCAN+rVV10": 38.1}, "agreement_on_the_traction": "The methods span 2.9 GPa, or 8% of their mean size.", "opening_at_the_peak_r2SCAN_ang": 0.45, "Griffith_toughness_r2SCAN_MPa_sqrt_m": [0.74, 1.02], "stiffness_along_the_normal_r2SCAN_GPa": 407, "cut": {"bonds_broken_in_the_cell": "2 Hf–O of 2.06 Å, 2 Hf–O of 2.37 Å", "outermost_atoms": "1 Hf + 2 O on both faces", "gap_between_its_atomic_planes_ang": 1.79, "bonds_broken_per_nm2": 21.6, "rigid_work_per_broken_bond_r2SCAN_eV": 1.44}, "perfect_crystal_r2SCAN": {"space_group": "P4_2/nmc (137)", "conventional_cell_to_which_the_indices_refer": {"a_ang": 3.572, "c_ang": 5.181}, "gap_eV": 5.23, "atoms": [{"element": "Hf", "neighbours_ang": "4 O at 2.062, 4 O at 2.372", "bader_charge_e": 2.68}, {"element": "O", "neighbours_ang": "2 Hf at 2.062, 2 Hf at 2.372", "bader_charge_e": -1.34}]}, "rigid_opening_r2SCAN": {"columns": ["opening_ang", "energy_J_per_m2", "traction_GPa", "gap_eV"], "rows": ["0 | 0.0 | -0.02 | 5.23", "0.15 | 0.19 | 22.8 | 5.05", "0.3 | 0.622 | 33.3 | 4.81", "0.45 | 1.151 | 36.4 | 4.58", "0.6 | 1.693 | 35.5 | 4.38", "0.8 | 2.362 | 31.3 | 4.16", "1.05 | 3.061 | 24.7 | 3.96", "1.4 | 3.774 | 16.5 | 3.48", "1.9 | 4.381 | 8.6 | 2.71", "2.6 | 4.768 | 3.3 | 2.18", "3.6 | 4.944 | 0.84 | 2.0", "apart | 4.998 | – | 2.4"]}, "starts_on_the_coarser_mesh_r2SCAN": [{"start": "the rigid cut", "work_J_per_m2": 2.99, "ended": "as the one given"}, {"start": "a shake of the best", "work_J_per_m2": 2.99}], "relaxed_slab_r2SCAN": {"slab_gap_eV": 4.24, "ionisation_energy_of_the_highest_filled_level_which_may_be_a_surface_state_eV": 5.81, "outermost_atoms_of_either_face": [{"element": "O", "depth_ang": 0.0, "moved_outwards_ang": 0.2, "moved_sideways_ang": 0.95, "neighbours_ang": "1 Hf at 2.093, 2 Hf at 2.149, 1 O at 2.428", "bader_charge_e": -1.32}, {"element": "O", "depth_ang": 0.07, "moved_outwards_ang": 0.13, "moved_sideways_ang": 1.12, "neighbours_ang": "1 Hf at 2.026, 2 Hf at 2.223, 1 O at 2.428", "bader_charge_e": -1.32}, {"element": "Hf", "depth_ang": 0.37, "moved_outwards_ang": -0.17, "moved_sideways_ang": 0.85, "neighbours_ang": "2 O at 2.011, 2 O at 2.149, 2 O at 2.223", "bader_charge_e": 2.61}, {"element": "Hf", "depth_ang": 1.57, "moved_outwards_ang": 0.42, "moved_sideways_ang": 0.78, "neighbours_ang": "1 O at 2.026, 1 O at 2.093, 2 O at 2.133, 1 O at 2.145, 2 O at 2.283", "bader_charge_e": 2.64}, {"element": "O", "depth_ang": 1.82, "moved_outwards_ang": 0.17, "moved_sideways_ang": 0.67, "neighbours_ang": "1 Hf at 2.009, 2 Hf at 2.133", "bader_charge_e": -1.29}], "structure": {"cell_ang": [[3.572, 0.0, 0.0], [0.0, 5.181, 0.0], [0.0, 0.0, 28.6]], "atoms_ang": ["Hf -1.786 -1.744 6.416", "O 0.000 -0.607 6.049", "O 0.000 -3.034 6.120", "Hf 0.000 0.780 7.617", "O -1.786 -0.358 7.870", "O -1.786 -3.023 7.970", "Hf -1.786 -2.437 9.975", "O 0.000 -1.442 9.906", "O 0.000 -3.990 9.722", "Hf 0.000 0.072 11.501", "O -1.786 -0.989 11.620", "O -1.786 -3.624 11.595", "Hf -1.786 -2.590 13.394", "O 0.000 -1.561 13.394", "O 0.000 -4.151 13.394", "Hf 0.000 0.000 15.180", "O -1.786 -1.030 15.180", "O -1.786 -3.620 15.180", "Hf -1.786 -2.663 17.074", "O 0.000 -1.601 16.954", "O 0.000 -4.147 16.979", "Hf 0.000 -0.153 18.599", "O -1.786 -1.148 18.669", "O -1.786 -3.781 18.853", "Hf -1.786 -3.370 20.958", "O 0.000 -2.233 20.704", "O 0.000 -4.749 20.605", "Hf 0.000 -0.846 22.159", "O -1.786 -1.983 22.525", "O -1.786 -4.737 22.454"]}}, "notes_on_the_results": {"doubts": ["The clean slab's relaxation reaches its held middle, whose bonds changed by up to 5.4% and whose forces reach 1.3 eV/Å. So a thicker slab may give a lower work."]}, "run_times": ["r²SCAN relaxation of the crystal, in VASP (6 atoms): 174 s on 16 vCPUs (AMD EPYC).", "a search of cuts and their faces on the learned potential PET-MAD (30 atoms): 173 s on 16 vCPUs (Intel Xeon).", "r²SCAN relaxation of a slab, in VASP (30 atoms): 2,904 s on 16 vCPUs (AMD EPYC).", "r²SCAN relaxation of a slab, from a shake, in VASP (30 atoms): 2,593 s on 16 vCPUs (AMD EPYC).", "r²SCAN single point of the closed cell, in VASP, 2 runs (30 atoms): 102 to 357 s each on 16 vCPUs (Intel Xeon).", "r²SCAN single point of a slab, in VASP, 3 runs (30 atoms): 304 to 1,166 s each on 16 vCPUs (AMD EPYC, Intel Xeon).", "r²SCAN single point of a partly opened cut, in VASP, 10 runs (30 atoms): 191 to 650 s each on 16 vCPUs (AMD EPYC, Intel Xeon).", "PBEsol relaxation of the crystal, in VASP (6 atoms): 78 s on 16 vCPUs (AMD EPYC).", "PBEsol single point of the closed cell, in VASP (30 atoms): 83 s on 16 vCPUs (AMD EPYC).", "PBEsol single point of a slab, in VASP, 2 runs (30 atoms): 366 to 465 s each on 16 vCPUs (AMD EPYC).", "PBEsol single point of a partly opened cut, in VASP (30 atoms): 225 s on 16 vCPUs (Intel Xeon).", "r²SCAN+rVV10 single point of the closed cell, in VASP (30 atoms): 167 s on 16 vCPUs (AMD EPYC).", "r²SCAN+rVV10 single point of a slab, in VASP, 2 runs (30 atoms): 571 to 602 s each on 16 vCPUs (AMD EPYC, Intel Xeon).", "r²SCAN+rVV10 single point of a partly opened cut, in VASP (30 atoms): 216 s on 16 vCPUs (Intel Xeon).", "HSE06 single point of the closed cell, in VASP (30 atoms): 1,443 s on 32 vCPUs (Intel Xeon).", "HSE06 single point of a slab, in VASP (30 atoms): 4,472 s on 32 vCPUs (AMD EPYC).", "a search of faces in a wider cell on the learned potential PET-MAD, 6 runs (60 atoms): 1,867 to 7,988 s each on 16 vCPUs (AMD EPYC).", "r²SCAN phonons and stiffness of the unstrained crystal, in VASP (24 atoms): 403 s on 32 vCPUs (AMD EPYC)."]}